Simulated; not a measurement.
{"layers_of": "SiH3", "formula": "SiH3", "series": "Only the coverage changes.", "face": "Rh(100)", "about": "Part of a network of reactions for the thermal atomic layer deposition of Rh on itself. The slab was cut from the crystal at rev-vdW-DF2's lattice (a = 3.811 Å), and is 7.6 Å thick, with its lowest 60% of atoms held. In rev-vdW-DF2 its surface energy is 14% above that of the lowest face that was tried, (111). In rev-vdW-DF2's tests of this slab with Cl, CO and an adatom, a finer k-mesh than the energies' moved an energy of adsorption by up to 0.01 eV (0.6%), a wider cell (where the site was the same) by 0.007 eV (0.4%), and more held layers by 0.02 eV (1.1%), where the percentages are of those energies' mean size.", "method": "Plane-wave PAW DFT. rev-vdW-DF2 made the structures and vibrations, from starts that learned potentials proposed, and r²SCAN+rVV10, optB88-vdW and RPBE are single points on those structures. optB88-vdW is close kin to rev-vdW-DF2, so their agreement shows little. RPBE has no dispersion, so it binds large fragments too weakly, to the slab and to each other. A star marks what is adsorbed. Energies are electronic, with no zero-point energy unless they say so. PET-MAD ran with D3 dispersion.", "no_result": "The learned potential PET-MAD found no minimum in which one copy stays whole on this face.", "run_times": ["a search for a fragment's layers with the learned potential PET-MAD (84 atoms): 367 s on 16 vCPUs (Intel Xeon)."]}